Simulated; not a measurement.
{"material": "F-43m SiGe(110) on Fm-3m Na₂Se(110)", "family": "junctions of semiconductors and insulators", "design": {"substrate": "Na2Se", "film": "SiGe", "fit": 1}, "method": "One abrupt interface between two stoichiometric slabs in vacuum, at 0 K, with the film strained to the substrate. Indices are on the axes of each space group's standard setting. Each crystal was relaxed beforehand in r²SCAN+rVV10 in VASP. The learned potential PET-MAD ranked its faces and endings, and with D3 chose the arrangement, and but for magnetic metals and some other magnets set the film's thinning and inner displacements and each slab's far face, which DFT holds as they are. r²SCAN+rVV10 in our DFT code (PAW, 480 eV, dipole correction) relaxed up to 6 Å on each side of the interface, and the same atoms of each slab alone, for up to three pairs of endings. The values are those of the pair with the highest work of separation less the cost of its two cuts, which is the potential's less what the bare slabs gain in DFT. Band edges are those of the unstrained bulk crystals in HSE06, plus any spin–orbit shift from r²SCAN in VASP, lined up by the atoms' potentials in each slab's middle, and followed to the interface along any field there.", "check_against_measurements": {"summary": "The valence offsets were compared with published measurements on 103 pairs, whatever face was measured, and the conduction offsets on 40, many of them derived from measured gaps. They were 0.91 and 0.93 eV off (root mean square). Half of the valence offsets were within 0.38 eV, but 19 missed by over 1 eV, and the worst by 3.9 eV. Sorted afterwards, those with a face that is said to be made neutral by a partly filled plane, or with a warning of a field, did no better than predicting no change, and those with a gap of over 6 eV were about 1.2 eV off. The work and the dipole are unchecked. About a fifth of the library was added after this comparison: most of its magnets, ordered alloys and semimetals, every crystal of over 24 atoms, and those with Pr, Nd or a noble gas.", "properties": {"valence offset": {"bar": "missed, with a mean error in a change of 0.92 eV, against a bar of 0.35 and 1.76 for predicting no change", "least_change_taken_as_resolved": "0.95 eV"}, "conduction offset": {"bar": "missed, with a mean error in a change of 0.70 eV, against a bar of 0.35 and 1.42 for predicting no change", "least_change_taken_as_resolved": "0.95 eV"}}}, "known_limit": "Our DFT code often warns that a k-mesh, which is shifted off Γ, lacks the crystal's symmetry. For 107 bulk crystals with that warning, the HSE06 gaps were within 0.1 eV of VASP's. Its effect on the slabs is untested.", "warnings": ["Nothing tests how far the two crystals would react in time, or whether this interface could be grown. Other faces, endings or oxygen contents can give very different values."], "caution": "Some of these results are doubtful; see the notes after them.", "substrate": {"formula": "Na2Se", "space_group": "Fm-3m", "lattice_lengths_A": [6.736, 6.736, 6.736], "face": "(110)", "cells_in_the_ending": 1, "outer_planes_before_relaxing": "Na₂Se, Na₂Se at 2.4 Å", "on_the_relaxed_bare_face": "each element's outermost atom lies at a depth of 0.0 Å for Se and 0.0 Å for Na", "hse06_gap_eV": 2.95, "r2scan_rvv10_gap_without_spin_orbit_coupling_eV": 2.66, "spin_orbit_coupling_included": true, "bare_ionisation_energy_eV": 5.27, "bare_electron_affinity_eV": 2.33}, "film": {"formula": "SiGe", "space_group": "F-43m", "lattice_lengths_A": [5.53, 5.53, 5.53], "face": "(110)", "cells_in_the_ending": 1, "outer_planes_before_relaxing": "SiGe, SiGe at 2.0 Å", "on_the_relaxed_bare_face": "each element's outermost atom lies at a depth of 0.0 Å for Ge and 0.8 Å for Si", "note": "The lattice lengths are the unstrained crystal's, and the bare levels the strained film's.", "hse06_gap_eV": 1.01, "r2scan_rvv10_gap_without_spin_orbit_coupling_eV": 0.72, "spin_orbit_coupling_included": true, "bare_ionisation_energy_eV": 5.08, "bare_electron_affinity_eV": 4.07}, "fit": "3 cells of SiGe(110) on 2 of Na₂Se(110), with [1-1-2] along [001], in 64.2 Å² and 126 atoms; the film is strained by −0.6% and −0.6% in the plane and +0.5% along its normal", "values": {"valence_offset_eV": 2.24, "conduction_offset_eV": 0.3, "work_of_separation_J_per_m2": 0.78, "shortest_distance_across_A": 2.39, "interface_dipole_eV": 2.05, "alignment": "staggered (type II), with the lower conduction edge in Na₂Se and the higher valence edge in SiGe"}, "standard_errors": {}, "definitions": {"valence_offset_eV": "The film's valence edge less the substrate's.", "conduction_offset_eV": "The film's conduction edge less the substrate's.", "work_of_separation_J_per_m2": "The energy to part the interface into two relaxed slabs, with the film still strained.", "shortest_distance_across_A": "The shortest distance between an atom of the substrate and one of the film.", "interface_dipole_eV": "How far joining raises the film's levels against the substrate's, from where a common vacuum level puts them."}, "search": ["the learned potential PET-MAD, with D3's dispersion, relaxed 32 placings, and has a work of separation of 0.83 J/m² for this one", "Na₂Se ends, before relaxing and in one cell of its face, in Na₂Se, Na₂Se at 2.4 Å", "SiGe ends, before relaxing and in one cell of its face, in SiGe, SiGe at 2.0 Å", "the far face of SiGe, away from the interface, is capped with hydrogen, which the count of atoms includes"], "other_endings": [], "bonding": "shortest distance across 2.39 Å (Si–Se, the film's atom first); contacts within 1.17 times their covalent radii and 0.7 Å of both atoms' shortest: Si–Se 1.6 per nm² at 2.39 Å, Ge–Se 1.6 per nm² at 2.56 Å, Ge–Na 7.8 per nm² at 2.79–3.35 Å, Si–Na 6.2 per nm² at 2.90–3.07 Å", "structure": {"cell_A": [[0.0, 6.736, 0.0], [-9.526, 0.0, 0.0], [0.0, 0.0, 56.0]], "symbols": "Na Na Se Na Na Se Na Na Se Na Na Se Na Na Se Na Na Se Na Na Se Na Na Se Na Na Se Na Na Se Na Na Se Na Na Se Na Na Se Na Na Se Na Na Se Na Na Se Ge Si Ge Si Ge Si Ge Si Ge Si Ge Si Ge Si Ge Si Ge Si Ge Si Ge Si Ge Si H H Ge Si Ge Si Ge Si Ge Si Ge Si Ge Si Ge Si Ge Si Ge Si Ge Si Ge Si Ge Si H H Ge Si Ge Si Ge Si Ge Si Ge Si Ge Si Ge Si Ge Si Ge Si Ge Si Ge Si Ge Si H H", "substrate_atoms": 48, "positions_from_the_learned_potential_A": [[-4.76, 4.9, 7.18], [-4.76, 1.82, 7.17], [-2.38, 3.36, 7.18], [-2.38, 1.7, 9.51], [-2.38, 5.04, 9.51], [-4.76, 0.0, 9.42], [-4.76, 5.05, 11.87], [-4.76, 1.68, 11.87], [-2.38, 3.37, 11.87], [-2.38, 1.68, 14.25], [-2.38, 5.05, 14.25], [-4.76, 0.0, 14.25], [-4.76, 5.05, 16.63], [-4.76, 1.68, 16.63], [-2.38, 3.37, 16.63], [-2.38, 1.68, 19.02], [-2.38, 5.05, 19.02], [-4.76, 0.0, 19.02], [-4.67, 4.95, 21.3], [-4.81, 1.68, 21.53], [-2.37, 3.32, 21.32], [-2.3, 1.72, 23.64], [-2.33, 4.61, 23.87], [-4.36, 6.44, 23.79], [-9.52, 4.9, 7.18], [-9.52, 1.82, 7.17], [-7.14, 3.36, 7.18], [-7.14, 1.7, 9.51], [-7.15, 5.04, 9.51], [-0.0, 0.0, 9.42], [0.0, 5.05, 11.87], [0.0, 1.68, 11.87], [-7.14, 3.37, 11.87], [-7.14, 1.68, 14.25], [-7.14, 5.05, 14.25], [0.0, 0.0, 14.25], [0.0, 5.05, 16.63], [0.0, 1.68, 16.63], [-7.14, 3.37, 16.63], [-7.14, 1.68, 19.02], [-7.14, 5.05, 19.02], [0.0, 0.0, 19.02], [-0.08, 5.07, 21.39], [-9.52, 1.76, 21.22], [-7.16, 3.45, 21.44], [-8.07, 2.51, 24.01], [-7.02, 5.66, 23.51], [-0.05, 0.18, 23.71], [-1.01, 3.28, 47.58], [-3.38, 3.3, 47.59], [-1.0, 6.67, 45.65], [-0.21, 4.42, 45.65], [-1.0, 3.3, 43.68], [-0.21, 1.05, 43.69], [-1.0, 6.66, 41.72], [-0.21, 4.41, 41.72], [-1.0, 3.3, 39.76], [-0.21, 1.04, 39.76], [-7.35, 4.42, 37.79], [-0.21, 4.41, 37.79], [-1.0, 3.3, 35.83], [-0.21, 1.04, 35.83], [-1.0, 6.66, 33.86], [-0.21, 4.41, 33.86], [-1.0, 3.3, 31.9], [-0.21, 1.04, 31.9], [-0.99, 6.65, 29.9], [-0.19, 4.39, 29.94], [-1.0, 3.28, 27.99], [-0.21, 1.02, 27.89], [-1.02, 6.41, 25.99], [-0.3, 4.1, 25.89], [-0.49, 4.02, 48.83], [-3.89, 2.58, 48.79], [-4.19, 5.53, 47.58], [-6.55, 5.55, 47.59], [-4.17, 2.18, 45.65], [-3.38, 6.66, 45.65], [-4.17, 5.54, 43.68], [-3.39, 3.29, 43.69], [-4.18, 2.17, 41.72], [-3.39, 6.66, 41.72], [-4.18, 5.54, 39.76], [-3.39, 3.29, 39.76], [-1.0, 6.66, 37.79], [-3.39, 6.66, 37.79], [-4.18, 5.54, 35.83], [-3.39, 3.29, 35.83], [-4.18, 2.17, 33.86], [-3.39, 6.66, 33.86], [-4.18, 5.54, 31.9], [-3.39, 3.29, 31.9], [-4.19, 2.2, 29.93], [-3.39, 6.68, 29.9], [-4.18, 5.59, 27.91], [-3.39, 3.33, 27.98], [-4.02, 2.51, 25.84], [-3.48, 0.16, 25.94], [-3.67, 6.27, 48.83], [-7.07, 4.82, 48.79], [-7.36, 1.04, 47.58], [-0.2, 1.06, 47.59], [-7.35, 4.42, 45.65], [-6.56, 2.17, 45.65], [-7.35, 1.05, 43.68], [-6.56, 5.54, 43.69], [-7.35, 4.42, 41.72], [-6.56, 2.17, 41.72], [-7.35, 1.05, 39.76], [-6.56, 5.54, 39.76], [-4.18, 2.17, 37.79], [-6.56, 2.17, 37.79], [-7.35, 1.05, 35.83], [-6.56, 5.54, 35.83], [-7.35, 4.42, 33.86], [-6.56, 2.17, 33.86], [-7.35, 1.05, 31.9], [-6.56, 5.54, 31.9], [-7.34, 4.41, 29.95], [-6.58, 2.15, 29.93], [-7.34, 1.0, 27.96], [-6.56, 5.49, 27.97], [-7.41, 4.5, 26.0], [-6.3, 2.49, 26.45], [-6.84, 1.78, 48.83], [-0.72, 0.33, 48.79]], "relaxed_positions_A": [[-4.76, 4.9, 7.18], [-4.76, 1.82, 7.17], [-2.38, 3.36, 7.18], [-2.38, 1.7, 9.51], [-2.38, 5.04, 9.51], [-4.76, 0.0, 9.42], [-4.76, 5.05, 11.87], [-4.76, 1.68, 11.87], [-2.38, 3.37, 11.87], [-2.38, 1.68, 14.25], [-2.38, 5.05, 14.25], [-4.76, 0.0, 14.25], [-4.76, 5.05, 16.63], [-4.76, 1.68, 16.63], [-2.38, 3.37, 16.63], [-2.38, 1.68, 19.02], [-2.38, 5.05, 19.02], [-4.76, 0.0, 19.02], [-4.66, 4.96, 21.33], [-4.8, 1.7, 21.58], [-2.36, 3.33, 21.31], [-2.23, 1.75, 23.7], [-2.34, 4.65, 23.89], [-4.36, 6.49, 23.79], [-9.52, 4.9, 7.18], [-9.52, 1.82, 7.17], [-7.14, 3.36, 7.18], [-7.14, 1.7, 9.51], [-7.15, 5.04, 9.51], [-0.0, 0.0, 9.42], [0.0, 5.05, 11.87], [0.0, 1.68, 11.87], [-7.14, 3.37, 11.87], [-7.14, 1.68, 14.25], [-7.14, 5.05, 14.25], [0.0, 0.0, 14.25], [0.0, 5.05, 16.63], [0.0, 1.68, 16.63], [-7.14, 3.37, 16.63], [-7.14, 1.68, 19.02], [-7.14, 5.05, 19.02], [0.0, 0.0, 19.02], [-0.07, 5.07, 21.43], [-9.51, 1.75, 21.26], [-7.15, 3.45, 21.42], [-8.02, 2.49, 24.02], [-6.99, 5.63, 23.55], [-0.02, 0.16, 23.72], [-1.02, 3.28, 47.57], [-3.39, 3.29, 47.59], [-1.01, 6.66, 45.64], [-0.22, 4.41, 45.64], [-1.01, 3.29, 43.68], [-0.22, 1.04, 43.68], [-1.01, 6.66, 41.72], [-0.22, 4.41, 41.72], [-1.01, 3.29, 39.75], [-0.22, 1.04, 39.75], [-7.36, 4.41, 37.79], [-0.22, 4.41, 37.79], [-1.01, 3.29, 35.82], [-0.22, 1.04, 35.82], [-1.01, 6.66, 33.86], [-0.22, 4.41, 33.86], [-1.01, 3.29, 31.89], [-0.22, 1.04, 31.89], [-1.0, 6.64, 29.91], [-0.21, 4.39, 29.93], [-1.01, 3.26, 28.0], [-0.24, 1.01, 27.91], [-1.04, 6.4, 26.02], [-0.32, 4.09, 25.9], [-0.5, 4.02, 48.82], [-3.91, 2.57, 48.79], [-4.2, 5.52, 47.57], [-6.57, 5.54, 47.59], [-4.18, 2.17, 45.64], [-3.39, 6.65, 45.64], [-4.19, 5.54, 43.68], [-3.4, 3.28, 43.68], [-4.19, 2.17, 41.72], [-3.4, 6.65, 41.72], [-4.19, 5.54, 39.75], [-3.4, 3.28, 39.75], [-1.01, 6.66, 37.79], [-3.4, 6.65, 37.79], [-4.19, 5.54, 35.82], [-3.4, 3.28, 35.82], [-4.19, 2.17, 33.86], [-3.4, 6.65, 33.86], [-4.19, 5.54, 31.89], [-3.4, 3.28, 31.89], [-4.21, 2.2, 29.93], [-3.4, 6.69, 29.92], [-4.16, 5.59, 27.92], [-3.39, 3.34, 28.01], [-4.02, 2.53, 25.85], [-3.48, 0.17, 25.97], [-3.68, 6.26, 48.82], [-7.08, 4.82, 48.79], [-7.37, 1.03, 47.57], [-0.22, 1.05, 47.59], [-7.36, 4.41, 45.64], [-6.57, 2.16, 45.64], [-7.36, 1.05, 43.68], [-6.57, 5.53, 43.68], [-7.36, 4.41, 41.72], [-6.57, 2.16, 41.72], [-7.36, 1.05, 39.75], [-6.57, 5.53, 39.75], [-4.19, 2.17, 37.79], [-6.57, 2.16, 37.79], [-7.36, 1.05, 35.82], [-6.57, 5.53, 35.82], [-7.36, 4.41, 33.86], [-6.57, 2.16, 33.86], [-7.36, 1.05, 31.89], [-6.57, 5.53, 31.89], [-7.35, 4.41, 29.94], [-6.58, 2.16, 29.93], [-7.37, 0.97, 27.94], [-6.54, 5.48, 27.98], [-7.46, 4.46, 26.03], [-6.28, 2.51, 26.53], [-6.85, 1.77, 48.82], [-0.73, 0.33, 48.79]], "largest_force_eV_per_A": 0.033}, "notes_on_the_results": {"warnings": ["Alone, the slab of SiGe has states deep in its gap, as a face that isn't fully reconstructed does. Its bare levels, the dipole and the work may therefore be far from a real surface's, and so may the line-up where the crystals hardly bond.", "The joined cell has rearranged, moving an atom of Na in Na₂Se by 1.2 Å, and another search could end elsewhere."]}, "run_times": ["structure search with the learned potential PET-MAD and D3 (126 atoms): 286 s on 16 vCPUs (AMD EPYC).", "r²SCAN+rVV10 potentials and edges of a bulk crystal in our DFT code, 2 runs (2 to 3 atoms): 3 to 4 s each on 16 vCPUs (AMD EPYC).", "HSE06 band edges of a bulk crystal in our DFT code, 2 runs (2 to 3 atoms): 4 to 5 s each on 16 vCPUs (AMD EPYC).", "r²SCAN+rVV10 relaxation of a slab in our DFT code, 3 runs (48 to 126 atoms): 39 to 340 s each on 16 vCPUs (AMD EPYC, Intel Xeon).", "r²SCAN+rVV10 single point of a slab in our DFT code, 3 runs (48 to 126 atoms): 16 to 126 s each on 16 vCPUs (AMD EPYC, Intel Xeon)."]}